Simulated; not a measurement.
{"property": "local vibrational modes of a defect", "host": "polar orthorhombic HfO₂", "formula": "HfO2", "defect": "N on a site of O paired with Y on a site of Hf", "symbol": "N_O–Y_Hf", "charge": "+2", "space_group_of_the_host": "Pca2_1", "series": ["Local modes of N on a site of O paired with another defect, in polar orthorhombic HfO₂", "Local modes of N_O–Y_Hf in polar orthorhombic HfO₂, by charge", "Local modes of N_O–Y_Hf(+2) across hosts"], "method": "Every value is calculated by DFT, and not measured, in the plane-wave PAW program VASP 6.6.1, and is in the meta-GGA r²SCAN unless it's under another method's name. The cell has 96 sites, on the lattice of r²SCAN in our DFT code, with one mean-value k-point, a cutoff of 500 eV and the PAW files Hf_sv_GW, N_GW_new, O_GW_new and Y_sv. Its charge has a uniform background, and its forces no correction for that. Each run began with a rough one in PBEsol, from neutral atoms, whose mismatch in charge can set off a BRMIX warning there. The form and spin that it starts from were the lowest at this charge in HSE06, in a search of many sites, shapes and spins in our DFT code, on an earlier build, in which this charge is stable for some Fermi levels. That leaves out states whose carrier spreads into the host's bands. Such a search misses a lower form in about 4% of cases. r²SCAN relaxed that start, and moved the light atom (N#1) by ±0.02 Å along three axes. The other force constants began as the perfect supercell's in r²SCAN, with guessed springs for new bonds. Those that a local mode needs were then calculated, by further moves along it, until at least 95% of it lay along calculated moves. That analysis is by our own code. To compare methods, the screened hybrid HSE06 and the GGAs PBEsol and RPBE were each set to relax the defect in that cell, and to move it there along the highest of those modes, up to three (only the highest of a degenerate set), allowing for a small change in their shape. All keep that one lattice. Each method's own would change its values. There is no dispersion term, spin–orbit coupling, temperature or zero-point expansion of the lattice.", "lab_check": "For modes of heavier atoms, r²SCAN passed a check against 45 measured lines in semiconductors, with none in an oxide. It found no mode for one. Its harmonic values of the rest were 2.0% off on average and 9% at worst, and its changes between defects in one host were 8% off, with the right sign in 269 of the 270 that were over 3%. HSE06 was about 2% off, and PBEsol and RPBE 3 to 4% too low. Over both H and heavier atoms, 45 isotope shifts were 4.6% off. Most of the measured lines were read in abstracts, reviews and tables, and no mode in a gap of the host's bands was among them.", "known_error": "In 95 defects in oxides, nitrides and other crystals with wide gaps, a cell of about twice this size changed local modes by 0.5% on average and 2.6% at most, but for one that relaxed otherwise. A 2×2×2 k-mesh changed those of about 120 defects by 0.2% on average and 3% at most. Harder PAW files at 950 eV changed 115 defects' modes by 0.5% on average and 7% at most. Moving every atom changed three defects' by at most 0.2%. A mode near a band's edge can count as local in one cell and not in another, and one can be missed if it's weakly localised, above all in a gap, or if it lies mostly on a displaced neighbour. Under 1,000 cm⁻¹ HSE06's values, which come from its forces, are now and then rough. ", "definitions": "A local mode here lies outside the perfect crystal's phonon bands (over 1% above their top, or in a gap and 2.5% clear of them), and has at least 30% of its kinetic energy on the light atoms and their neighbours. The defect's other atoms may have modes of their own, which are given apart, and only where they were calculated and lie over 2% above the bands. The point group is that of the atoms within about 3 Å of the defect, to 0.05 Å. Modes that it makes degenerate are given as one, at their mean, since the cell's shape and its k-points can split them, and can lower the point group too. Wavenumbers are harmonic unless they're called anharmonic, and are for each element's commonest isotope. Whether a mode shows in infrared absorption or Raman scattering isn't calculated. A light atom's force constants and own wavenumbers are with every other atom held, along its three principal axes, and aren't lines of a spectrum. Its quartiles are those of the wavenumbers among which its kinetic energy along that axis is shared once all atoms move. Inside the host's bands these are rough, since they rest mostly on the perfect crystal's force constants, and are no sharp lines. A small v is a vacancy.", "structure_in_r²SCAN": {"shape": "One N lies between the sites, with 2 O at 1.47 to 1.48 Å and 2 Hf at 2.11 to 2.27 Å. One Y lies on a 7-fold site of Hf, with 7 O at 2.14 to 3.01 Å. A 3-fold site of O is empty, 1.18 Å from the N and 2.24 Å from the Y. Those two atoms are 3.35 Å apart.", "point_group": "C1", "atoms_Å": {"N#1": "0.000 0.000 0.000", "O#2": "-0.396 0.259 1.387", "O#3": "-1.299 -0.229 -0.668", "Hf#4": "-1.088 1.801 -0.111", "Hf#5": "1.722 -1.476 -0.036", "Y#6": "1.411 1.408 -2.691"}, "largest_force_left_eV/Å": 0.005}, "electrons_in_r²SCAN": {"net_spin_μB": 0, "least_gap_within_one_spin_at_the_k_point_eV": 4.23, "energies_of_other_net_spins_above_it_unrelaxed_eV": {"2 μB": 3.91}}, "top_of_the_host's_phonon_bands_in_r²SCAN": "786 cm⁻¹, from the force constants of a perfect cell of 144 sites. Those lack the long-range field of the longest longitudinal optical waves, which may lie higher, or in a gap. Without that field a gap among the optical bands can also close, and a mode in it then isn't listed.", "local_modes": [{"r²SCAN_wavenumber_cm⁻¹": 937, "degeneracy": 1, "lies": "19% above the host's phonon bands", "shares_of_its_kinetic_energy": {"N#1": 0.66, "O#2": 0.19, "O#3": 0.13}, "moves_for_a_longest_of_1": {"N#1": "0.89 -0.28 -0.35", "O#2": "-0.28 -0.04 0.42", "O#3": "-0.39 -0.08 -0.06"}, "changes_of_bonds_with_those_moves": {"N#1–O#2": 1.09, "N#1–O#3": 0.97, "N#1–Hf#4": 0.69, "N#1–Hf#5": -0.88}, "isotopes_in_r²SCAN": [{"change": "¹⁵N in place of ¹⁴N at N#1", "wavenumber_cm⁻¹": 916, "shift_cm⁻¹": -20.7}], "by_method_cm⁻¹": {"r²SCAN": 937, "HSE06": 998, "PBEsol": 936, "RPBE": 914}, "methods'_range_as_%_of_their_mean": 8.9}], "light_atoms_in_r²SCAN": [{"atom": "N#1", "neighbours_Å": {"O#2": 1.466, "O#3": 1.479, "Hf#4": 2.107, "Hf#5": 2.268}, "principal_axes": [{"axis": "-0.86 0.45 0.25", "force_constant_eV/Å²": 33.9, "own_wavenumber_cm⁻¹": 811, "quartiles_cm⁻¹": [650, 940, 940]}, {"axis": "-0.26 -0.80 0.55", "force_constant_eV/Å²": 17.4, "own_wavenumber_cm⁻¹": 581, "quartiles_cm⁻¹": [390, 650, 680]}, {"axis": "0.44 0.40 0.80", "force_constant_eV/Å²": 15.1, "own_wavenumber_cm⁻¹": 541, "quartiles_cm⁻¹": [280, 610, 690]}]}], "bonds_by_method_Å": {"mean from N#1 to O#2 and O#3": {"r²SCAN": 1.472, "HSE06": 1.446, "PBEsol": 1.462, "RPBE": 1.481}}, "host_crystal": {"primitive_cell_Å": ["0.0000 5.0301 0.0000", "0.0000 0.0000 5.0588", "5.2461 0.0000 0.0000"], "supercell_matrices": {"96 sites": [[0, 0, 2], [1, 2, 0], [-2, 0, 1]]}}, "run_times": ["r²SCAN relaxation, force constants and local modes, in VASP, in the small cell (96 atoms): 3,098 s on 16 vCPUs (Intel Xeon).", "HSE06 relaxation and displacements, in VASP, in the small cell (96 atoms): 5,171 s on 32 vCPUs (Intel Xeon).", "PBEsol relaxation and displacements, in VASP, in the small cell (96 atoms): 834 s on 16 vCPUs (AMD EPYC).", "RPBE relaxation and displacements, in VASP, in the small cell (96 atoms): 974 s on 16 vCPUs (AMD EPYC).", "r²SCAN single point at another spin, in VASP, in the small cell (96 atoms): 213 s on 32 vCPUs (Intel Xeon)."]}